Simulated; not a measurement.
{"formula": "AgOsF6", "space_group": "R-3", "property": "effective masses", "method": {"name": "r²SCAN without spin–orbit coupling or phonons, as the bare bands' conductivity masses, averaged over each edge's carriers at 300 K", "program": "The DFT code and BoltzTraP2 26.3.1"}, "notes": ["A carrier's mass is the harmonic mean over directions.", "The distance to the next band is the least at one k-point, among the states within 0.1 eV of the edge.", "The masses are averaged over magnetic domains.", "Spin–orbit coupling on its heavy atoms can change the masses markedly.", "The moments are held in their order, which a real crystal may have lost at 300 K. Another order, even of nearly the same energy, can halve or double a heavy mass.", "The remaining notes are on the crystal's structure and ground state.", "With spin–orbit coupling a gap in r²SCAN is usually too narrow, so it needn't be nearer the real one than the gap without.", "The magnetic orders were compared without spin–orbit coupling, which is strong on Os, and can change which is lowest.", "r²SCAN can choose the wrong magnetic order, or give one to a crystal that really has none."], "caution": "Some of these results are doubtful; see the notes after them.", "structure": {"cell": {"a": 5.224, "c": 15.421}, "sites": [["Ag", "3a", 0, 0, 0], ["Os", "3b", 0, 0, 0.5], ["F", "18f", 0.0201, 0.3037, 0.4284]], "relaxed_in": "r²SCAN", "starting_structure": "a guess, made by putting other elements into another crystal's structure, and relaxing or resizing it with learned potentials"}, "values": {"electron_mass_mₑ": 20, "electron_masses_by_direction_mₑ": {"in the ab plane": 17, "along c": 30}, "electron_density_of_states_mass_mₑ": 15, "effective_density_of_conduction_states_at_300_K_per_cm3": 1.5e+21, "distance_to_the_next_conduction_band_of_its_spin_eV": 0.01, "hole_mass_mₑ": 4.3, "hole_masses_by_direction_mₑ": {"in the ab plane": 4.9, "along c": 3.5}, "hole_density_of_states_mass_mₑ": 5.5, "effective_density_of_valence_states_at_300_K_per_cm3": 3.2e+20, "distance_to_the_next_valence_band_of_its_spin_eV": 0.05}, "ground_state": {"method": "r²SCAN", "program": "dft", "energy_above_hull_meV_per_atom": 0, "magnetic_order": "antiferromagnetic"}, "notes_on_the_results": {"notes": ["The gap of these bands, 1.55 eV, is well under HSE06's, 2.94, so their edges may be other states than the real ones, or have other shapes.", "The magnetic cell is twice as large as the crystal's primitive cell. That folds the bands, so the next band can be the same one, brought from another wavevector.", "The remaining notes are on the crystal's structure and ground state.", "The crystal's relaxation began in space group P-1 with 8 atoms in the primitive cell, and ended within 0.03 Å of the higher symmetry of space group R-3.", "Without a U, the gap in r²SCAN of a compound with moments on an open d shell can be several times too narrow."], "on_the_method": {"known_error": "We have no test on magnets or on bands as narrow as its electrons' and holes', whose masses depend strongly on the functional, and whose real carriers often hop as small polarons."}}, "run_times": {"this_property": ["r²SCAN single point with band energies, 5 runs (16 atoms, 160 k-points, spin-polarised): from 18 s (bands at 64 k-points) to 36 s (bands at 320 k-points) on 16 vCPUs (AMD EPYC), summing to 2.2 min.", "BoltzTraP2, band interpolation and Boltzmann transport (16 atoms, 14 bands, 442 irreducible k-points): 12 s on 4 vCPUs (AMD EPYC).", "Together these used 36 vCPU-minutes."]}}